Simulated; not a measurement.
{"material": "F-43m NbFeSb(110) on I4/mmm Dy₂O₂Te(103)", "family": "junctions of semiconductors and insulators", "design": {"substrate": "Dy2O2Te", "film": "NbFeSb", "fit": 1}, "method": "One abrupt interface between two stoichiometric slabs in vacuum, at 0 K, with the film strained to the substrate. Indices are on the axes of each space group's standard setting. Each crystal was relaxed beforehand in r²SCAN+rVV10 in VASP. The learned potential PET-MAD ranked its faces and endings, and with D3 chose the arrangement, and but for magnetic metals and some other magnets set the film's thinning and inner displacements and each slab's far face, which DFT holds as they are. r²SCAN+rVV10 in our DFT code (PAW, 480 eV, dipole correction) relaxed up to 6 Å on each side of the interface, and the same atoms of each slab alone, for up to three pairs of endings. The values are those of the pair with the highest work of separation less the cost of its two cuts, which is the potential's less what the bare slabs gain in DFT. Band edges are those of the unstrained bulk crystals in HSE06, plus any spin–orbit shift from r²SCAN in VASP, lined up by the atoms' potentials in each slab's middle, and followed to the interface along any field there.", "check_against_measurements": {"summary": "The valence offsets were compared with published measurements on 103 pairs, whatever face was measured, and the conduction offsets on 40, many of them derived from measured gaps. They were 0.91 and 0.93 eV off (root mean square). Half of the valence offsets were within 0.38 eV, but 19 missed by over 1 eV, and the worst by 3.9 eV. Sorted afterwards, those with a face that is said to be made neutral by a partly filled plane, or with a warning of a field, did no better than predicting no change, and those with a gap of over 6 eV were about 1.2 eV off. The work and the dipole are unchecked. About a fifth of the library was added after this comparison: most of its magnets, ordered alloys and semimetals, every crystal of over 24 atoms, and those with Pr, Nd or a noble gas.", "properties": {"valence offset": {"bar": "missed, with a mean error in a change of 0.92 eV, against a bar of 0.35 and 1.76 for predicting no change", "least_change_taken_as_resolved": "0.95 eV"}, "conduction offset": {"bar": "missed, with a mean error in a change of 0.70 eV, against a bar of 0.35 and 1.42 for predicting no change", "least_change_taken_as_resolved": "0.95 eV"}}}, "known_limit": "Where our DFT code holds a lanthanide's 4f shell in the core, it uses pslibrary's PAW files with an added f projector. That projector was set by agreement with VASP, so a repeat in VASP isn't wholly independent. Our DFT code often warns that a k-mesh, which is shifted off Γ, lacks the crystal's symmetry. For 107 bulk crystals with that warning, the HSE06 gaps were within 0.1 eV of VASP's. Its effect on the slabs is untested.", "warnings": ["The 4f electrons of Dy are held in the core, as for a trivalent atom, by pslibrary's PAW files with an added f projector that was set by agreement with VASP.", "Nothing tests how far the two crystals would react in time, or whether this interface could be grown. Other faces, endings or oxygen contents can give very different values."], "caution": "Some of these results are doubtful; see the notes after them.", "substrate": {"formula": "Dy2O2Te", "space_group": "I4/mmm", "lattice_lengths_A": [3.899, 3.899, 12.369], "face": "(103)", "cells_in_the_ending": 1, "outer_planes_before_relaxing": "O, Dy₂Te at 0.7 Å, O at 1.4 Å, O at 2.8 Å", "on_the_relaxed_bare_face": "each element's outermost atom lies at a depth of 0.0 Å for O, 0.6 Å for Te and 0.7 Å for Dy", "hse06_gap_eV": 1.67, "r2scan_rvv10_gap_without_spin_orbit_coupling_eV": 1.45, "spin_orbit_coupling_included": true, "bare_ionisation_energy_eV": 4.56, "bare_electron_affinity_eV": 2.89}, "film": {"formula": "NbFeSb", "space_group": "F-43m", "lattice_lengths_A": [5.91, 5.91, 5.91], "face": "(110)", "cells_in_the_ending": 1, "outer_planes_before_relaxing": "NbFeSb, NbFeSb at 2.1 Å", "on_the_relaxed_bare_face": "each element's outermost atom lies at a depth of 0.0 Å for Sb, 0.3 Å for Nb and 0.3 Å for Fe", "note": "The lattice lengths are the unstrained crystal's, and the bare levels the strained film's.", "hse06_gap_eV": 1.26, "r2scan_rvv10_gap_without_spin_orbit_coupling_eV": 0.75, "spin_orbit_coupling_included": true, "bare_ionisation_energy_eV": 4.69, "bare_electron_affinity_eV": 3.43}, "fit": "4 cells of NbFeSb(110) on 3 of Dy₂O₂Te(103), with [1-11] along [3-3-1], in 99.5 Å² and 252 atoms; the film is strained by +1.8% and −1.1% in the plane and −0.5% along its normal", "values": {"valence_offset_eV": 0.6, "conduction_offset_eV": 0.19, "work_of_separation_J_per_m2": 1.33, "shortest_distance_across_A": 2.08, "interface_dipole_eV": 0.73, "alignment": "staggered (type II), with the lower conduction edge in Dy₂O₂Te and the higher valence edge in NbFeSb"}, "standard_errors": {}, "definitions": {"valence_offset_eV": "The film's valence edge less the substrate's.", "conduction_offset_eV": "The film's conduction edge less the substrate's.", "work_of_separation_J_per_m2": "The energy to part the interface into two relaxed slabs, with the film still strained.", "shortest_distance_across_A": "The shortest distance between an atom of the substrate and one of the film.", "interface_dipole_eV": "How far joining raises the film's levels against the substrate's, from where a common vacuum level puts them."}, "search": ["the learned potential PET-MAD, with D3's dispersion, relaxed 32 placings, and has a work of separation of 1.27 J/m² for this one", "Dy₂O₂Te ends, before relaxing and in one cell of its face, in O, Dy₂Te at 0.7 Å, O at 1.4 Å, O at 2.8 Å", "NbFeSb ends, before relaxing and in one cell of its face, in NbFeSb, NbFeSb at 2.1 Å", "the potential has no spin, and was given Y in place of Dy"], "other_endings": [], "bonding": "shortest distance across 2.08 Å (Nb–O, the film's atom first); contacts within 1.17 times their covalent radii and 0.7 Å of both atoms' shortest: Nb–O 2.0 per nm² at 2.08–2.09 Å, Nb–Te 2.0 per nm² at 2.90–3.00 Å, Fe–Te 2.0 per nm² at 2.94–2.97 Å, Sb–Dy 4.0 per nm² at 3.02–3.46 Å, Fe–Dy 4.0 per nm² at 3.04–3.51 Å, Sb–Te 2.0 per nm² at 3.18–3.19 Å, Nb–Dy 2.0 per nm² at 3.43–3.56 Å", "structure": {"cell_A": [[-5.848, -8.511, 0.0], [5.848, -8.511, 0.0], [0.0, 0.0, 57.6]], "symbols": "O Dy Te Dy O O Dy Te Dy O O Dy Te Dy O O Dy Te Dy O O Dy Te Dy O O Dy Te Dy O O Dy Te Dy O O Dy Te Dy O O Dy Te Dy O O Dy Te Dy O O Dy Te Dy O O Dy Te Dy O O Dy Te Dy O O Dy Te Dy O O Dy Te Dy O O Dy Te Dy O O Dy Te Dy O O Dy Te Dy O O Dy Te Dy O O Dy Te Dy O O Dy Te Dy O O Dy Te Dy O O Dy Te Dy O O Dy Te Dy O Nb Fe Sb Nb Fe Sb Nb Fe Sb Nb Fe Sb Nb Fe Sb Nb Fe Sb Nb Fe Sb Nb Fe Sb Nb Fe Sb Nb Fe Sb Nb Fe Sb Nb Fe Sb Nb Fe Sb Nb Fe Sb Nb Fe Sb Nb Fe Sb Nb Fe Sb Nb Fe Sb Nb Fe Sb Nb Fe Sb Nb Fe Sb Nb Fe Sb Nb Fe Sb Nb Fe Sb Nb Fe Sb Nb Fe Sb Nb Fe Sb Nb Fe Sb Nb Fe Sb Nb Fe Sb Nb Fe Sb Nb Fe Sb Nb Fe Sb Nb Fe Sb Nb Fe Sb Nb Fe Sb Nb Fe Sb Nb Fe Sb Nb Fe Sb Nb Fe Sb Nb Fe Sb Nb Fe Sb Nb Fe Sb Nb Fe Sb", "substrate_atoms": 120, "positions_from_the_learned_potential_A": [[0.0, -1.94, 6.62], [-0.0, -4.04, 7.41], [-1.96, -6.76, 7.29], [3.9, -9.66, 7.34], [-1.95, -3.22, 8.07], [0.0, -4.51, 9.53], [-0.0, -6.68, 10.09], [0.0, -0.94, 10.13], [-1.95, -3.74, 10.27], [-1.95, -5.88, 10.88], [0.0, -7.22, 12.28], [3.9, -9.34, 12.95], [0.0, -3.63, 12.99], [-1.95, -6.43, 13.03], [0.0, -0.04, 13.7], [3.9, -9.9, 15.11], [-1.95, -3.51, 15.78], [0.0, -6.31, 15.82], [-0.0, -0.59, 15.86], [0.0, -2.72, 16.53], [-1.95, -4.06, 17.94], [-1.95, -6.19, 18.62], [3.9, -8.99, 18.65], [-0.0, -3.27, 18.69], [0.0, -5.4, 19.36], [-1.95, -6.74, 20.78], [0.0, -0.36, 21.45], [-1.95, -3.15, 21.49], [-0.0, -5.95, 21.52], [0.0, -8.08, 22.19], [0.02, -0.86, 23.64], [0.03, -2.98, 24.24], [-1.97, -5.85, 24.16], [3.89, -8.63, 24.36], [3.92, -10.74, 25.0], [0.06, -3.55, 26.36], [-0.05, -5.78, 26.76], [-1.71, -8.34, 27.2], [-1.91, -2.85, 27.18], [-1.9, -5.0, 27.28], [-1.95, -10.45, 6.62], [-1.95, -12.55, 7.41], [1.94, -6.76, 7.29], [-3.9, -9.66, 7.34], [1.95, -3.22, 8.07], [-1.95, -13.02, 9.53], [3.9, -6.68, 10.09], [-1.95, -9.45, 10.13], [1.95, -3.74, 10.27], [1.95, -5.88, 10.88], [3.9, -7.22, 12.28], [-3.9, -9.34, 12.95], [-1.95, -12.14, 12.99], [1.95, -6.43, 13.03], [-1.95, -8.56, 13.7], [-3.9, -9.9, 15.11], [1.95, -3.51, 15.78], [3.9, -6.31, 15.82], [-1.95, -9.11, 15.86], [-1.95, -11.23, 16.53], [1.95, -4.06, 17.94], [1.95, -6.19, 18.62], [-3.9, -8.99, 18.65], [-1.95, -11.78, 18.69], [-1.95, -13.91, 19.36], [1.95, -6.74, 20.78], [-1.95, -8.87, 21.45], [1.95, -3.15, 21.49], [3.9, -5.95, 21.52], [3.9, -8.08, 22.19], [-1.96, -9.43, 23.62], [-2.0, -11.55, 24.33], [1.98, -5.85, 24.38], [-3.87, -8.6, 24.35], [-3.87, -10.68, 25.13], [-2.03, -12.21, 26.59], [3.86, -5.78, 27.27], [1.88, -8.57, 27.22], [1.86, -2.82, 27.31], [1.58, -5.01, 28.06], [1.95, -10.45, 6.62], [1.95, -12.55, 7.41], [-0.01, -15.27, 7.29], [-0.0, -9.66, 7.34], [-0.0, -11.73, 8.07], [1.95, -13.02, 9.53], [-3.9, -6.68, 10.09], [1.95, -9.45, 10.13], [-0.0, -12.26, 10.27], [-0.0, -14.39, 10.88], [-3.9, -7.22, 12.28], [0.0, -9.34, 12.95], [1.95, -12.14, 12.99], [-0.0, -14.94, 13.03], [1.95, -8.56, 13.7], [0.0, -9.9, 15.11], [0.0, -12.02, 15.78], [-3.9, -6.31, 15.82], [1.95, -9.11, 15.86], [1.95, -11.23, 16.53], [0.0, -12.57, 17.94], [0.0, -14.7, 18.62], [0.0, -8.99, 18.65], [1.95, -11.78, 18.69], [1.95, -13.91, 19.36], [0.0, -15.25, 20.78], [1.95, -8.87, 21.45], [0.0, -11.67, 21.49], [-3.9, -5.95, 21.52], [-3.9, -8.08, 22.19], [1.95, -9.42, 23.62], [1.95, -11.53, 24.26], [-0.04, -14.41, 24.4], [-0.01, -8.66, 24.36], [-0.05, -10.8, 25.01], [1.93, -12.08, 26.4], [-3.8, -5.76, 26.83], [0.1, -16.84, 27.55], [-0.01, -11.4, 27.18], [0.21, -13.58, 27.84], [0.62, -13.78, 50.66], [-0.81, -11.65, 50.62], [3.52, -5.27, 50.98], [-2.25, -11.65, 48.79], [2.06, -5.27, 48.72], [0.68, -11.65, 48.65], [0.66, -13.78, 46.61], [-0.81, -11.65, 46.6], [3.59, -5.27, 46.66], [-2.26, -11.65, 44.55], [2.12, -5.27, 44.55], [0.68, -3.14, 44.55], [0.67, -13.78, 42.48], [-0.8, -11.65, 42.48], [3.6, -5.27, 42.47], [-2.26, -11.65, 40.4], [2.12, -5.27, 40.4], [0.68, -11.65, 40.39], [0.67, -13.78, 38.32], [-0.8, -11.65, 38.32], [3.6, -5.27, 38.32], [-2.26, -11.65, 36.24], [2.12, -5.27, 36.24], [0.68, -11.65, 36.24], [0.67, -13.78, 34.16], [-0.81, -11.65, 34.18], [3.59, -5.28, 34.16], [-2.25, -11.6, 32.17], [2.08, -5.28, 32.13], [0.71, -11.66, 32.1], [0.53, -13.66, 29.86], [-0.76, -11.6, 30.14], [-2.22, -13.75, 30.21], [0.62, -9.52, 50.66], [-0.81, -7.4, 50.62], [-2.33, -9.53, 50.98], [-2.25, -7.4, 48.79], [-3.78, -9.52, 48.72], [0.68, -7.4, 48.65], [0.66, -9.52, 46.61], [-0.81, -7.4, 46.6], [-2.26, -9.52, 46.66], [-2.26, -7.4, 44.55], [-3.73, -9.52, 44.55], [0.68, -15.91, 44.55], [0.67, -9.52, 42.48], [-0.8, -7.4, 42.48], [-2.25, -9.52, 42.47], [-2.26, -7.4, 40.4], [-3.73, -9.52, 40.4], [0.68, -7.4, 40.39], [0.67, -9.52, 38.32], [-0.8, -7.4, 38.32], [-2.25, -9.52, 38.32], [-2.26, -7.4, 36.24], [-3.73, -9.52, 36.24], [0.68, -7.4, 36.24], [0.66, -9.5, 34.14], [-0.8, -7.4, 34.14], [-2.25, -9.49, 34.17], [-2.29, -7.4, 32.0], [-3.76, -9.51, 32.14], [0.63, -7.37, 31.98], [0.58, -9.48, 29.95], [-0.84, -7.45, 29.85], [-2.4, -9.65, 29.96], [0.62, -5.26, 50.66], [-0.81, -3.14, 50.62], [-2.33, -5.27, 50.98], [3.6, -11.65, 48.79], [2.06, -13.78, 48.72], [0.68, -3.14, 48.65], [0.66, -5.27, 46.61], [-0.81, -3.14, 46.6], [-2.26, -5.27, 46.66], [3.59, -11.65, 44.55], [2.12, -13.78, 44.55], [0.68, -11.65, 44.55], [0.67, -5.27, 42.48], [-0.8, -3.14, 42.48], [-2.25, -5.27, 42.47], [3.59, -11.65, 40.4], [2.12, -13.78, 40.4], [0.68, -3.14, 40.39], [0.67, -5.27, 38.32], [-0.8, -3.14, 38.32], [-2.25, -5.27, 38.32], [3.59, -11.65, 36.24], [2.12, -13.78, 36.24], [0.68, -3.14, 36.24], [0.66, -5.29, 34.16], [-0.82, -3.15, 34.19], [-2.26, -5.29, 34.15], [3.61, -11.69, 32.08], [2.13, -13.78, 32.1], [0.69, -3.16, 32.14], [0.64, -5.15, 29.9], [-0.71, -3.17, 30.1], [-2.34, -5.24, 29.93], [0.62, -1.01, 50.66], [5.04, -7.4, 50.62], [3.52, -9.53, 50.98], [3.6, -7.4, 48.79], [2.06, -9.52, 48.72], [0.68, -15.91, 48.65], [0.66, -1.01, 46.61], [5.03, -7.4, 46.6], [3.59, -9.52, 46.66], [3.59, -7.4, 44.55], [2.12, -9.52, 44.55], [0.68, -7.4, 44.55], [0.67, -1.01, 42.48], [5.04, -7.4, 42.48], [3.6, -9.52, 42.47], [3.59, -7.4, 40.4], [2.12, -9.52, 40.4], [0.68, -15.91, 40.39], [0.67, -1.01, 38.32], [5.04, -7.4, 38.32], [3.6, -9.52, 38.32], [3.59, -7.4, 36.24], [2.12, -9.52, 36.24], [0.68, -15.91, 36.24], [0.65, -0.99, 34.16], [5.04, -7.4, 34.16], [3.59, -9.54, 34.15], [3.58, -7.45, 32.07], [2.07, -9.51, 32.08], [0.67, -15.85, 32.04], [0.56, -1.06, 30.11], [5.02, -7.44, 30.02], [3.54, -9.59, 30.01]], "relaxed_positions_A": [[0.0, -1.94, 6.62], [-0.0, -4.04, 7.41], [-1.96, -6.76, 7.29], [3.9, -9.66, 7.34], [-1.95, -3.22, 8.07], [0.0, -4.51, 9.53], [-0.0, -6.68, 10.09], [0.0, -0.94, 10.13], [-1.95, -3.74, 10.27], [-1.95, -5.88, 10.88], [0.0, -7.22, 12.28], [3.9, -9.34, 12.95], [0.0, -3.63, 12.99], [-1.95, -6.43, 13.03], [0.0, -0.04, 13.7], [3.9, -9.9, 15.11], [-1.95, -3.51, 15.78], [0.0, -6.31, 15.82], [0.0, -0.59, 15.86], [0.0, -2.72, 16.53], [-1.95, -4.06, 17.94], [-1.95, -6.19, 18.62], [3.9, -8.99, 18.65], [0.0, -3.27, 18.69], [0.0, -5.4, 19.36], [-1.95, -6.74, 20.78], [0.0, -0.36, 21.45], [-1.95, -3.15, 21.49], [0.0, -5.95, 21.52], [0.0, -8.08, 22.19], [0.03, -0.86, 23.63], [0.04, -2.99, 24.27], [-1.94, -5.79, 24.13], [3.91, -8.63, 24.36], [3.95, -10.74, 25.02], [0.11, -3.57, 26.36], [0.02, -5.79, 26.85], [-1.74, -8.32, 27.1], [-1.86, -2.88, 27.19], [-1.85, -5.01, 27.25], [-1.95, -10.45, 6.62], [-1.95, -12.55, 7.41], [1.94, -6.76, 7.29], [-3.9, -9.66, 7.34], [1.95, -3.22, 8.07], [-1.95, -13.02, 9.53], [3.9, -6.68, 10.09], [-1.95, -9.45, 10.13], [1.95, -3.74, 10.27], [1.95, -5.88, 10.88], [3.9, -7.22, 12.28], [-3.9, -9.34, 12.95], [-1.95, -12.14, 12.99], [1.95, -6.43, 13.03], [-1.95, -8.56, 13.7], [-3.9, -9.9, 15.11], [1.95, -3.51, 15.78], [3.9, -6.31, 15.82], [-1.95, -9.11, 15.86], [-1.95, -11.23, 16.53], [1.95, -4.06, 17.94], [1.95, -6.19, 18.62], [-3.9, -8.99, 18.65], [-1.95, -11.78, 18.69], [-1.95, -13.91, 19.36], [1.95, -6.74, 20.78], [-1.95, -8.87, 21.45], [1.95, -3.15, 21.49], [3.9, -5.95, 21.52], [3.9, -8.08, 22.19], [-1.96, -9.43, 23.61], [-2.0, -11.55, 24.34], [2.02, -5.94, 24.43], [-3.87, -8.59, 24.37], [-3.87, -10.67, 25.11], [-2.04, -12.18, 26.53], [3.92, -5.73, 27.26], [1.87, -8.72, 27.37], [1.89, -2.78, 27.34], [1.61, -4.97, 28.18], [1.95, -10.45, 6.62], [1.95, -12.55, 7.41], [-0.01, -15.27, 7.29], [-0.0, -9.66, 7.34], [-0.0, -11.73, 8.07], [1.95, -13.02, 9.53], [-3.9, -6.68, 10.09], [1.95, -9.45, 10.13], [-0.0, -12.26, 10.27], [0.0, -14.39, 10.88], [-3.9, -7.22, 12.28], [0.0, -9.34, 12.95], [1.95, -12.14, 12.99], [0.0, -14.94, 13.03], [1.95, -8.56, 13.7], [0.0, -9.9, 15.11], [0.0, -12.02, 15.78], [-3.9, -6.31, 15.82], [1.95, -9.11, 15.86], [1.95, -11.23, 16.53], [0.0, -12.57, 17.94], [0.0, -14.7, 18.62], [0.0, -8.99, 18.65], [1.95, -11.78, 18.69], [1.95, -13.91, 19.36], [0.0, -15.25, 20.78], [1.95, -8.87, 21.45], [0.0, -11.67, 21.49], [-3.9, -5.95, 21.52], [-3.9, -8.08, 22.19], [1.96, -9.42, 23.62], [1.97, -11.54, 24.29], [-0.02, -14.38, 24.35], [-0.01, -8.68, 24.35], [-0.04, -10.8, 24.98], [1.95, -12.09, 26.41], [-3.8, -5.74, 26.92], [0.04, -16.82, 27.42], [-0.02, -11.39, 27.17], [0.14, -13.55, 27.79], [0.44, -13.67, 50.61], [-0.99, -11.55, 50.57], [3.34, -5.16, 50.92], [-2.43, -11.55, 48.74], [1.88, -5.16, 48.67], [0.5, -11.55, 48.6], [0.47, -13.67, 46.56], [-1.0, -11.55, 46.55], [3.4, -5.16, 46.61], [-2.44, -11.55, 44.5], [1.94, -5.16, 44.5], [0.49, -3.03, 44.5], [0.48, -13.67, 42.42], [-0.99, -11.55, 42.42], [3.41, -5.16, 42.42], [-2.44, -11.55, 40.34], [1.94, -5.16, 40.34], [0.49, -11.55, 40.34], [0.48, -13.67, 38.27], [-0.99, -11.55, 38.27], [3.41, -5.16, 38.26], [-2.44, -11.55, 36.19], [1.94, -5.16, 36.19], [0.49, -11.55, 36.19], [0.49, -13.67, 34.11], [-0.99, -11.53, 34.11], [3.41, -5.17, 34.11], [-2.43, -11.5, 32.1], [1.92, -5.16, 32.01], [0.54, -11.54, 32.04], [0.47, -13.58, 29.86], [-0.92, -11.53, 30.06], [-2.28, -13.64, 30.2], [0.44, -9.41, 50.61], [-0.99, -7.29, 50.57], [-2.51, -9.42, 50.92], [-2.43, -7.29, 48.74], [-3.97, -9.42, 48.67], [0.5, -7.29, 48.6], [0.47, -9.42, 46.56], [-1.0, -7.29, 46.55], [-2.44, -9.42, 46.61], [-2.44, -7.29, 44.5], [-3.91, -9.42, 44.5], [0.49, -15.8, 44.5], [0.48, -9.42, 42.42], [-0.99, -7.29, 42.42], [-2.43, -9.42, 42.42], [-2.44, -7.29, 40.34], [-3.91, -9.42, 40.34], [0.49, -7.29, 40.34], [0.48, -9.42, 38.27], [-0.99, -7.29, 38.27], [-2.43, -9.42, 38.26], [-2.44, -7.29, 36.19], [-3.91, -9.42, 36.19], [0.49, -7.29, 36.19], [0.49, -9.4, 34.09], [-0.96, -7.29, 34.08], [-2.43, -9.38, 34.12], [-2.45, -7.3, 31.95], [-3.93, -9.4, 32.06], [0.48, -7.27, 31.95], [0.38, -9.36, 29.9], [-0.99, -7.37, 29.81], [-2.54, -9.55, 29.93], [0.44, -5.16, 50.61], [-0.99, -3.04, 50.57], [-2.51, -5.16, 50.92], [3.41, -11.55, 48.74], [1.88, -13.67, 48.67], [0.5, -3.03, 48.6], [0.47, -5.16, 46.56], [-1.0, -3.04, 46.55], [-2.44, -5.16, 46.61], [3.4, -11.55, 44.5], [1.94, -13.67, 44.5], [0.49, -11.55, 44.5], [0.48, -5.16, 42.42], [-0.99, -3.03, 42.42], [-2.43, -5.16, 42.42], [3.4, -11.55, 40.34], [1.94, -13.67, 40.34], [0.49, -3.03, 40.34], [0.48, -5.16, 38.27], [-0.99, -3.03, 38.27], [-2.43, -5.16, 38.26], [3.4, -11.55, 36.19], [1.94, -13.67, 36.19], [0.49, -3.03, 36.19], [0.48, -5.18, 34.11], [-1.0, -3.05, 34.13], [-2.43, -5.19, 34.11], [3.42, -11.59, 32.04], [1.96, -13.68, 32.05], [0.52, -3.04, 32.1], [0.46, -5.07, 29.91], [-0.91, -3.01, 30.07], [-2.49, -5.14, 29.9], [0.44, -0.9, 50.61], [4.86, -7.29, 50.57], [3.34, -9.42, 50.92], [3.41, -7.29, 48.74], [1.88, -9.42, 48.67], [0.5, -15.8, 48.6], [0.47, -0.9, 46.56], [4.85, -7.29, 46.55], [3.4, -9.42, 46.61], [3.4, -7.29, 44.5], [1.94, -9.42, 44.5], [0.49, -7.29, 44.5], [0.48, -0.91, 42.42], [4.86, -7.29, 42.42], [3.41, -9.42, 42.42], [3.4, -7.29, 40.34], [1.94, -9.42, 40.34], [0.49, -15.8, 40.34], [0.48, -0.91, 38.27], [4.86, -7.29, 38.27], [3.41, -9.42, 38.26], [3.4, -7.29, 36.19], [1.94, -9.42, 36.19], [0.49, -15.8, 36.19], [0.48, -0.89, 34.12], [4.85, -7.3, 34.1], [3.41, -9.43, 34.1], [3.41, -7.32, 32.02], [1.92, -9.39, 31.98], [0.51, -15.76, 32.0], [0.47, -0.96, 30.04], [4.87, -7.3, 29.98], [3.48, -9.46, 30.02]], "largest_force_eV_per_A": 0.072}, "notes_on_the_results": {"warnings": ["Alone, the slab of NbFeSb has states deep in its gap, as a face that isn't fully reconstructed does. Its bare levels, the dipole and the work may therefore be far from a real surface's, and so may the line-up where the crystals hardly bond.", "The joined cell has next to no gap in r²SCAN, so the offsets depend on how the states there are filled."]}, "run_times": ["structure search with the learned potential PET-MAD and D3 (252 atoms): 466 s on 16 vCPUs (AMD EPYC).", "r²SCAN+rVV10 potentials and edges of a bulk crystal in our DFT code, 2 runs (3 to 5 atoms): 3 to 16 s each on 16 vCPUs (AMD EPYC).", "HSE06 band edges of a bulk crystal in our DFT code (5 atoms): 61 s on 16 vCPUs (AMD EPYC).", "HSE06 band edges of a bulk crystal in our DFT code (3 atoms): 11 s on 16 vCPUs (AMD EPYC).", "r²SCAN+rVV10 relaxation of a slab in our DFT code, 3 runs (120 to 252 atoms): 93 to 4,079 s each on 16 vCPUs (AMD EPYC, Intel Xeon).", "r²SCAN+rVV10 single point of a slab in our DFT code, 3 runs (120 to 252 atoms): 40 to 382 s each on 16 vCPUs (AMD EPYC)."]}